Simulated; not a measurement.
{"material": "Fm-3m Co₂MnSi(110) on P-4m2 InGaP₂(100) [zincblende (110)]", "family": "metals on semiconductors and insulators", "design": {"substrate": "InGaP2", "film": "Co2MnSi", "fit": 1}, "method": "One abrupt interface between two stoichiometric slabs in vacuum, at 0 K, with the film strained to the substrate. Indices are on the axes of each space group's standard setting. Each crystal was relaxed beforehand in r²SCAN+rVV10 in VASP. The learned potential PET-MAD ranked its faces and endings, and with D3 chose the arrangement, and but for magnetic metals and some other magnets set the film's thinning and inner displacements and each slab's far face, which DFT holds as they are. r²SCAN+rVV10 in our DFT code (PAW, 480 eV, dipole correction) relaxed up to 6 Å on each side of the interface, and the same atoms of each slab alone, for up to three pairs of endings. The values are those of the pair with the highest work of separation less the cost of its two cuts, which is the potential's less what the bare slabs gain in DFT. Band edges are those of the unstrained bulk crystals in HSE06, plus any spin–orbit shift from r²SCAN in VASP, lined up by the atoms' potentials in each slab's middle, and followed to the interface along any field there.", "check_against_measurements": {"summary": "The barriers were compared with published measurements on 249 pairs, whatever face was measured and with a pair's two barriers related by its measured gap, and were 0.45 eV off for electrons and 0.53 for holes (root mean square), with the largest misses on wide gaps. Their differences between two substrates under one metal beat predicting none, though for electrons only narrowly without the gaps of over 5 eV, but those between two metals on one substrate didn't: they were 0.44 eV off against 0.38, though 70% of those measured at 0.2 eV or more had the right sign. The works were compared with those of 62 pairs, mostly from liquid drops on ceramics or glass and then raised by 28% (the median by which the solid metals' calculated surface energies exceed their liquids' measured surface tensions), and were 0.76 J/m² too high on average, most of all on nitrides, SiC and diamond, and their differences were worse than predicting none (1.04 against 0.54 J/m²). The dipole is unchecked. Where two metals' barriers were calculated to differ by 0.65 eV or more, the measured difference was typically a third of that, so a ranking of metals is the calculation's, and may not hold in real contacts. The 25 electron barriers that were calculated at 0.6 eV or less, with 1.5 eV or more for holes, were 0.5 eV too low on average. About a fifth of the library was added after this comparison: most of its magnets, ordered alloys and semimetals, every crystal of over 24 atoms, and those with Pr, Nd or a noble gas. Eleven electron barriers with those metals, seven of them Cr's, were then 0.77 eV off, or 0.43 without Cr on BN, which was 2.2 eV too low. Three more were stopped unfinished.", "properties": {"electron barrier": {"bar": "missed, with an error in a change of substrate of 0.63 eV, against a bar of 0.40 and 1.31 for predicting no change", "least_change_taken_as_resolved": "0.65 eV"}, "hole barrier": {"bar": "missed, with an error in a change of substrate of 0.80 eV, against a bar of 0.40 and 1.71 for predicting no change", "least_change_taken_as_resolved": "0.8 eV"}}, "failed": {"a barrier's change between two metals on one substrate": "an error of 0.44 eV, against a bar of 0.40 and 0.38 for predicting no change", "work of separation": "an error in a change of 1.04 J/m², against a bar of 0.45 and 0.54 for predicting no change"}}, "known_limit": "Against measurements of liquid metals on crystals with a gap, this method's works of separation did worse than predicting no change. They are those of ideal, clean faces, and can be many times the measured ones, above all on diamond, SiC and nitrides.", "warnings": ["Under this face, InGaP₂'s ordered cell has planes with unlike shares of In and Ga, where a random alloy's are alike. So its bare levels and the values belong to this ordering and ending, and needn't be the alloy's.", "InGaP₂ is a small ordered cell, which stands for a crystal whose mixed atoms are usually disordered. Its gap and band edges may differ from a random one's by a few tenths of an eV.", "Nothing tests how far the two crystals would react in time, or whether this interface could be grown. Other faces, endings or oxygen contents can give very different values."], "substrate": {"formula": "InGaP2", "space_group": "P-4m2", "lattice_lengths_A": [3.985, 3.985, 5.709], "face": "(100)", "cells_in_the_ending": 1, "outer_planes_before_relaxing": "GaP, InP at 2.0 Å", "on_the_relaxed_bare_face": "each element's outermost atom lies at a depth of 0.0 Å for P, 0.7 Å for Ga and 2.1 Å for In", "hse06_gap_eV": 1.78, "r2scan_rvv10_gap_without_spin_orbit_coupling_eV": 1.39, "spin_orbit_coupling_included": true, "bare_ionisation_energy_eV": 5.76, "bare_electron_affinity_eV": 3.98}, "film": {"formula": "Co2MnSi", "space_group": "Fm-3m", "lattice_lengths_A": [5.573, 5.573, 5.573], "face": "(110)", "cells_in_the_ending": 1, "outer_planes_before_relaxing": "Co₂MnSi, Co₂MnSi at 2.0 Å", "on_the_relaxed_bare_face": "each element's outermost atom lies at a depth of 0.0 Å for Mn, 0.1 Å for Co and 0.2 Å for Si", "note": "The lattice lengths are the unstrained crystal's, and the bare levels the strained film's.", "bare_work_function_eV": 4.76}, "fit": "1 cell of Co₂MnSi(110) on 1 of InGaP₂(100), with [1-10] along [010], in 22.7 Å² and 48 atoms; the film is strained by +2.4% and +1.1% in the plane and −2.0% along its normal", "values": {"electron_barrier_eV": 0.47, "hole_barrier_eV": 1.31, "work_of_separation_J_per_m2": 2.54, "shortest_distance_across_A": 2.19, "interface_dipole_eV": 0.31}, "standard_errors": {"work_of_separation_J_per_m2": 0.03, "electron_barrier_eV": 0.01, "hole_barrier_eV": 0.01, "interface_dipole_eV": 0.19}, "definitions": {"electron_barrier_eV": "The substrate's conduction edge less the Fermi level.", "hole_barrier_eV": "The Fermi level less the substrate's valence edge.", "work_of_separation_J_per_m2": "The energy to part the interface into two relaxed slabs, with the film still strained.", "shortest_distance_across_A": "The shortest distance between an atom of the substrate and one of the film.", "interface_dipole_eV": "How far joining raises the film's levels against the substrate's, from where a common vacuum level puts them.", "standard_errors": "Rough allowances for tied endings, a field in a slab, charge in r²SCAN's bands or a semimetal's gap on the k-mesh. They aren't statistical, and leave out the method's own error."}, "search": ["the learned potential PET-MAD, with D3's dispersion, relaxed 32 placings of 2 pairs of endings, and has a work of separation of 2.53 J/m² for this one", "InGaP₂ ends, before relaxing and in one cell of its face, in GaP, InP at 2.0 Å", "Co₂MnSi ends, before relaxing and in one cell of its face, in Co₂MnSi, Co₂MnSi at 2.0 Å", "InGaP₂'s indices are on its ordered cell's axes, and its (100) is the (110) face of its parent zincblende", "the potential has no spin, and was given Ni in place of Co", "in the search, ferromagnetic Co₂MnSi kept its bulk's structure throughout"], "other_endings": ["in the same DFT with InGaP₂ ending in InP, GaP at 2.0 Å, which ranks 0.06 J/m² behind: electron barrier 0.44 eV, hole barrier 1.34 eV, dipole +0.68 eV and work of separation 2.48 J/m², with a bare ionisation energy of 5.42 eV for InGaP₂ and Co–P nearest across (its joined cell's furthest atom, of P, moved 0.44 Å)", "another pair of endings ties with the first, in this ranking or in the potential's alone, so its values could have come first"], "bonding": "shortest distance across 2.19 Å (Co–P, the film's atom first); contacts within 1.17 times their covalent radii and 0.7 Å of both atoms' shortest: Co–P 8.8 per nm² at 2.19–2.25 Å, Si–Ga 4.4 per nm² at 2.49 Å, Mn–Ga 4.4 per nm² at 2.52 Å, Mn–P 8.8 per nm² at 2.56 Å, Co–Ga 8.8 per nm² at 2.70–2.73 Å", "structure": {"cell_A": [[3.985, 0.0, 0.0], [0.0, 5.709, 0.0], [0.0, 0.0, 48.0]], "symbols": "In P Ga P In P Ga P In P Ga P In P Ga P In P Ga P In P Ga P Co Co Mn Si Co Co Mn Si Co Co Mn Si Co Co Mn Si Co Co Mn Si Co Co Mn Si", "substrate_atoms": 24, "positions_from_the_learned_potential_A": [[3.98, 5.31, 7.77], [1.99, 3.95, 7.21], [1.99, 2.84, 9.32], [0.0, 1.53, 9.35], [0.0, 5.7, 11.38], [1.99, 4.13, 11.35], [1.99, 2.85, 13.35], [0.0, 1.55, 13.35], [0.0, 0.0, 15.34], [1.99, 4.16, 15.34], [1.99, 2.85, 17.33], [0.0, 1.55, 17.33], [0.0, 0.0, 19.33], [1.99, 4.16, 19.33], [1.99, 2.85, 21.32], [0.0, 1.55, 21.32], [0.0, 0.0, 23.31], [1.99, 4.16, 23.31], [1.99, 2.84, 25.25], [3.98, 1.54, 25.34], [3.97, 0.03, 27.36], [1.98, 4.18, 27.21], [2.07, 2.95, 29.15], [0.02, 1.48, 29.48], [1.59, 3.02, 40.79], [1.59, 0.17, 40.79], [3.59, 4.45, 40.79], [3.59, 1.6, 40.79], [3.59, 0.17, 38.86], [3.59, 3.02, 38.86], [1.59, 1.6, 38.86], [1.59, 4.45, 38.86], [1.59, 3.02, 36.93], [1.59, 0.17, 36.93], [3.59, 4.45, 36.93], [3.59, 1.6, 36.93], [3.59, 0.17, 35.0], [3.59, 3.02, 35.0], [1.59, 1.6, 35.0], [1.59, 4.45, 35.0], [1.59, 3.02, 33.06], [1.59, 0.17, 33.06], [3.59, 4.45, 33.06], [3.59, 1.6, 33.06], [3.59, 0.17, 31.13], [3.59, 3.02, 31.13], [1.59, 1.6, 31.13], [1.59, 4.45, 31.13]], "relaxed_positions_A": [[3.98, 5.31, 7.77], [1.99, 3.95, 7.21], [1.99, 2.84, 9.32], [0.0, 1.53, 9.35], [0.0, 5.7, 11.38], [1.99, 4.13, 11.35], [1.99, 2.85, 13.35], [0.0, 1.55, 13.35], [0.0, 0.0, 15.34], [1.99, 4.16, 15.34], [1.99, 2.85, 17.33], [0.0, 1.55, 17.33], [0.0, 0.0, 19.33], [1.99, 4.16, 19.33], [1.99, 2.85, 21.32], [0.0, 1.55, 21.32], [0.0, 0.0, 23.31], [1.99, 4.16, 23.31], [1.98, 2.84, 25.28], [3.97, 1.54, 25.32], [3.97, 0.01, 27.34], [1.97, 4.16, 27.25], [1.96, 2.99, 29.26], [-0.05, 1.27, 29.52], [1.93, 2.82, 40.94], [1.93, -0.04, 40.94], [3.92, 4.24, 40.94], [3.92, 1.39, 40.94], [3.92, -0.04, 39.0], [3.92, 2.82, 39.0], [1.93, 1.39, 39.0], [1.93, 4.24, 39.0], [1.93, 2.82, 37.07], [1.93, -0.04, 37.07], [3.92, 4.24, 37.07], [3.92, 1.39, 37.07], [3.92, -0.04, 35.12], [3.92, 2.8, 35.12], [1.93, 1.39, 35.13], [1.93, 4.24, 35.13], [1.94, 2.8, 33.14], [1.94, -0.01, 33.21], [3.93, 4.22, 33.17], [3.93, 1.4, 33.17], [3.93, -0.05, 31.26], [3.93, 2.87, 31.1], [1.94, 1.31, 31.13], [1.94, 4.33, 31.36]], "largest_force_eV_per_A": 0.051}, "run_times": ["structure search with the learned potential PET-MAD and D3 (48 atoms): 89 s on 16 vCPUs (Intel Xeon).", "r²SCAN+rVV10 potentials and edges of a bulk crystal in our DFT code (4 atoms): 5 s on 16 vCPUs (AMD EPYC).", "HSE06 band edges of a bulk crystal in our DFT code (4 atoms): 8 s on 16 vCPUs (AMD EPYC).", "r²SCAN+rVV10 relaxation of a slab in our DFT code, 5 runs (24 to 48 atoms): 19 to 639 s each on 16 vCPUs (AMD EPYC).", "r²SCAN+rVV10 single point of a slab in our DFT code, 5 runs (24 to 48 atoms): 18 to 267 s each on 16 vCPUs (AMD EPYC)."]}